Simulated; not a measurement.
{"material": "C2/c Al₂Ge₂O₇(100) on P4/mmm Ca₃BN₃(110)", "family": "junctions of semiconductors and insulators", "design": {"substrate": "Ca3BN3", "film": "Al2Ge2O7", "fit": 1}, "method": "One abrupt interface between two stoichiometric slabs in vacuum, at 0 K, with the film strained to the substrate. Indices are on the axes of each space group's standard setting. Each crystal was relaxed beforehand in r²SCAN+rVV10 in VASP. The learned potential PET-MAD ranked its faces and endings, and with D3 chose the arrangement, and but for magnetic metals and some other magnets set the film's thinning and inner displacements and each slab's far face, which DFT holds as they are. r²SCAN+rVV10 in our DFT code (PAW, 480 eV, dipole correction) relaxed up to 6 Å on each side of the interface, and the same atoms of each slab alone, for up to three pairs of endings. The values are those of the pair with the highest work of separation less the cost of its two cuts, which is the potential's less what the bare slabs gain in DFT. Band edges are those of the unstrained bulk crystals in HSE06, plus any spin–orbit shift from r²SCAN in VASP, lined up by the atoms' potentials in each slab's middle, and followed to the interface along any field there.", "check_against_measurements": {"summary": "The valence offsets were compared with published measurements on 103 pairs, whatever face was measured, and the conduction offsets on 40, many of them derived from measured gaps. They were 0.91 and 0.93 eV off (root mean square). Half of the valence offsets were within 0.38 eV, but 19 missed by over 1 eV, and the worst by 3.9 eV. Sorted afterwards, those with a face that is said to be made neutral by a partly filled plane, or with a warning of a field, did no better than predicting no change, and those with a gap of over 6 eV were about 1.2 eV off. The work and the dipole are unchecked. About a fifth of the library was added after this comparison: most of its magnets, ordered alloys and semimetals, every crystal of over 24 atoms, and those with Pr, Nd or a noble gas.", "properties": {"valence offset": {"bar": "missed, with a mean error in a change of 0.92 eV, against a bar of 0.35 and 1.76 for predicting no change", "least_change_taken_as_resolved": "0.95 eV"}, "conduction offset": {"bar": "missed, with a mean error in a change of 0.70 eV, against a bar of 0.35 and 1.42 for predicting no change", "least_change_taken_as_resolved": "0.95 eV"}}}, "warnings": ["Nothing tests how far the two crystals would react in time, or whether this interface could be grown. Other faces, endings or oxygen contents can give very different values."], "caution": "Some of these results are doubtful; see the notes after them.", "substrate": {"formula": "Ca3BN3", "space_group": "P4/mmm", "lattice_lengths_A": [3.545, 3.545, 8.099], "face": "(110)", "cells_in_the_ending": 1, "outer_planes_before_relaxing": "Ca₃BN₃, Ca₃BN₃ at 2.5 Å", "on_the_relaxed_bare_face": "each element's outermost atom lies at a depth of 0.0 Å for Ca, 0.0 Å for B and 0.1 Å for N", "hse06_gap_eV": 1.29, "r2scan_rvv10_gap_without_spin_orbit_coupling_eV": 0.79, "spin_orbit_coupling_included": false, "bare_ionisation_energy_eV": 2.98, "bare_electron_affinity_eV": 1.69}, "film": {"formula": "Al2Ge2O7", "space_group": "C2/c", "lattice_lengths_A": [7.105, 7.725, 9.703], "face": "(100)", "cells_in_the_ending": 1, "outer_planes_before_relaxing": "O₄, Ge₂ at 0.3 Å, Al₂ at 0.8 Å, O₂ at 1.3 Å (the cut goes through a plane of Ge₄O₄, and leaves it partly filled, with Ge₂)", "on_the_relaxed_bare_face": "each element's outermost atom lies at a depth of 0.0 Å for O, 0.8 Å for Ge and 0.9 Å for Al", "note": "The lattice lengths are the unstrained crystal's, and the bare levels the strained film's.", "hse06_gap_eV": 5.66, "r2scan_rvv10_gap_without_spin_orbit_coupling_eV": 4.42, "spin_orbit_coupling_included": true, "bare_ionisation_energy_eV": 9.78, "bare_electron_affinity_eV": 4.12}, "fit": "1 cell of Al₂Ge₂O₇(100) on 2 of Ca₃BN₃(110), with [010] along [001], in 81.2 Å² and 258 atoms; the film is strained by +4.8% and +3.3% in the plane and −3.7% along its normal", "values": {"valence_offset_eV": -2.98, "conduction_offset_eV": 1.39, "work_of_separation_J_per_m2": 1.15, "shortest_distance_across_A": 1.89, "interface_dipole_eV": 3.83, "alignment": "straddling (type I), with the lower conduction edge in Ca₃BN₃ and the higher valence edge in Ca₃BN₃"}, "standard_errors": {}, "definitions": {"valence_offset_eV": "The film's valence edge less the substrate's.", "conduction_offset_eV": "The film's conduction edge less the substrate's.", "work_of_separation_J_per_m2": "The energy to part the interface into two relaxed slabs, with the film still strained.", "shortest_distance_across_A": "The shortest distance between an atom of the substrate and one of the film.", "interface_dipole_eV": "How far joining raises the film's levels against the substrate's, from where a common vacuum level puts them."}, "search": ["the learned potential PET-MAD, with D3's dispersion, relaxed 32 placings, and has a work of separation of 1.12 J/m² for this one", "Ca₃BN₃ ends, before relaxing and in one cell of its face, in Ca₃BN₃, Ca₃BN₃ at 2.5 Å", "Al₂Ge₂O₇ ends, before relaxing and in one cell of its face, in O₄, Ge₂ at 0.3 Å, Al₂ at 0.8 Å, O₂ at 1.3 Å (the cut goes through a plane of Ge₄O₄, and leaves it partly filled, with Ge₂)"], "other_endings": [], "bonding": "shortest distance across 1.89 Å (Ge–N, the film's atom first); contacts within 1.17 times their covalent radii and 0.7 Å of both atoms' shortest: Ge–N 2.5 per nm² at 1.89 Å, Al–N 2.5 per nm² at 2.03 Å, O–Ca 9.9 per nm² at 2.23–2.56 Å", "structure": {"cell_A": [[0.0, 8.099, 0.0], [-10.026, 0.0, 0.0], [0.0, 0.0, 56.0]], "symbols": "Ca Ca Ca B N N N Ca Ca Ca B N N N Ca Ca Ca B N N N Ca Ca Ca B N N N Ca Ca Ca B N N N Ca Ca Ca B N N N Ca Ca Ca B N N N Ca Ca Ca B N N N Ca Ca Ca B N N N Ca Ca Ca B N N N Ca Ca Ca B N N N Ca Ca Ca B N N N Ca Ca Ca B N N N Ca Ca Ca B N N N Ca Ca Ca B N N N Ca Ca Ca B N N N Ca Ca Ca B N N N Ca Ca Ca B N N N O O O O Ge Ge Al Al O O O O O O Al Al O O O O Ge Ge Ge Ge O O O O Al Al O O O O O O Al Al O O O O Ge Ge Ge Ge O O O O Al Al O O O O O O Al Al O O O O Ge Ge Ge Ge O O O O Al Al O O O O O O Al Al O O O O Ge Ge Ge Ge O O O O Al Al O O O O O O Al Al O O O O Ge Ge Ge Ge O O O O Al Al O O O O O O Al Al Ge Ge O O O O", "substrate_atoms": 126, "positions_from_the_learned_potential_A": [[-5.01, 8.1, 7.44], [-2.5, 2.19, 7.3], [-2.5, 5.9, 7.3], [-5.01, 4.04, 7.31], [-2.51, 8.09, 7.41], [-5.02, 2.69, 7.36], [-5.01, 5.39, 7.37], [-2.51, 8.1, 9.86], [-5.01, 2.27, 9.82], [-5.01, 5.83, 9.82], [-2.51, 4.05, 9.82], [-5.01, 8.1, 9.83], [-2.51, 2.71, 9.83], [-2.5, 5.39, 9.83], [-5.01, 0.0, 12.33], [-2.51, 2.25, 12.33], [-2.51, 5.85, 12.33], [-5.01, 4.05, 12.33], [-2.51, 0.0, 12.33], [-5.01, 2.7, 12.33], [-5.01, 5.4, 12.33], [-2.51, 0.0, 14.83], [-5.01, 2.25, 14.83], [-5.01, 5.85, 14.83], [-2.51, 4.05, 14.83], [-5.01, 0.0, 14.83], [-2.51, 2.7, 14.83], [-2.51, 5.4, 14.83], [-5.01, 0.0, 17.34], [-2.51, 2.25, 17.34], [-2.51, 5.85, 17.34], [-5.01, 4.05, 17.34], [-2.51, 0.0, 17.34], [-5.01, 2.7, 17.34], [-5.01, 5.4, 17.34], [-2.51, 0.0, 19.85], [-5.01, 2.25, 19.85], [-5.01, 5.85, 19.85], [-2.51, 4.05, 19.85], [-5.01, 0.0, 19.85], [-2.51, 2.7, 19.85], [-2.51, 5.4, 19.85], [-5.01, 0.0, 22.35], [-2.51, 2.25, 22.35], [-2.51, 5.85, 22.35], [-5.01, 4.05, 22.35], [-2.51, 0.0, 22.35], [-5.01, 2.7, 22.35], [-5.01, 5.4, 22.35], [-2.52, 0.03, 24.88], [-4.97, 2.24, 24.89], [-5.06, 5.84, 24.8], [-2.5, 4.0, 24.81], [-5.02, 0.01, 24.86], [-2.54, 2.66, 24.79], [-2.46, 5.34, 24.81], [-5.04, 7.93, 27.26], [-2.4, 2.06, 28.03], [-2.57, 5.72, 27.22], [-5.01, 4.2, 27.45], [-2.52, 7.93, 27.35], [-4.9, 2.86, 27.62], [-5.08, 5.49, 27.21], [-10.02, 8.1, 7.44], [-7.52, 2.19, 7.3], [-7.52, 5.9, 7.3], [-0.0, 4.04, 7.31], [-7.52, 8.09, 7.41], [-0.01, 2.69, 7.36], [-10.02, 5.39, 7.37], [-7.52, 8.1, 9.86], [-10.03, 2.27, 9.82], [-10.02, 5.83, 9.82], [-7.52, 4.05, 9.82], [-10.03, 8.1, 9.83], [-7.52, 2.71, 9.83], [-7.52, 5.39, 9.83], [0.0, 0.0, 12.33], [-7.52, 2.25, 12.33], [-7.52, 5.85, 12.33], [0.0, 4.05, 12.33], [-7.52, 0.0, 12.33], [0.0, 2.7, 12.33], [0.0, 5.4, 12.33], [-7.52, 0.0, 14.83], [0.0, 2.25, 14.83], [0.0, 5.85, 14.83], [-7.52, 4.05, 14.83], [0.0, 0.0, 14.83], [-7.52, 2.7, 14.83], [-7.52, 5.4, 14.83], [-10.03, 0.0, 17.34], [-7.52, 2.25, 17.34], [-7.52, 5.85, 17.34], [-10.03, 4.05, 17.34], [-7.52, 0.0, 17.34], [-10.03, 2.7, 17.34], [-10.03, 5.4, 17.34], [-7.52, 0.0, 19.85], [-10.03, 2.25, 19.85], [-10.03, 5.85, 19.85], [-7.52, 4.05, 19.85], [-10.03, 0.0, 19.85], [-7.52, 2.7, 19.85], [-7.52, 5.4, 19.85], [-10.03, 0.0, 22.35], [-7.52, 2.25, 22.35], [-7.52, 5.85, 22.35], [-10.03, 4.05, 22.35], [-7.52, 0.0, 22.35], [-10.03, 2.7, 22.35], [-10.03, 5.4, 22.35], [-7.53, 8.06, 24.88], [-0.05, 2.26, 24.8], [-9.98, 5.86, 24.89], [-7.51, 4.11, 24.8], [-0.0, 8.09, 24.86], [-7.48, 2.76, 24.81], [-7.55, 5.44, 24.78], [-0.03, 0.18, 27.25], [-7.58, 2.39, 27.21], [-7.4, 6.06, 28.08], [-10.02, 3.91, 27.45], [-7.54, 0.18, 27.36], [-0.06, 2.63, 27.2], [-9.92, 5.26, 27.62], [-1.14, 2.47, 48.69], [-6.15, 5.66, 48.7], [-3.93, 3.68, 48.69], [-8.94, 4.45, 48.69], [-2.57, 3.02, 47.91], [-7.58, 5.11, 47.9], [-0.1, 3.57, 47.81], [-5.11, 4.56, 47.81], [-6.62, 3.69, 47.17], [-1.6, 4.44, 47.17], [-3.09, 1.83, 46.71], [-8.1, 6.3, 46.71], [-4.66, 4.88, 46.12], [-9.68, 3.26, 46.12], [-1.4, 4.75, 45.42], [-6.42, 3.39, 45.42], [-2.42, 6.33, 45.26], [-7.44, 1.81, 45.26], [-5.07, 7.65, 45.35], [-0.06, 0.49, 45.34], [-8.31, 5.97, 45.01], [-3.3, 2.16, 45.01], [-4.2, 6.19, 45.07], [-9.22, 1.95, 45.07], [-7.36, 4.6, 44.57], [-2.35, 3.54, 44.57], [-0.08, 5.87, 44.8], [-5.09, 2.27, 44.79], [-1.24, 7.54, 44.6], [-6.26, 0.59, 44.6], [-7.63, 7.38, 44.13], [-2.62, 0.76, 44.13], [-4.44, 5.5, 43.49], [-9.45, 2.64, 43.48], [-6.19, 0.72, 42.8], [-1.16, 7.41, 42.81], [-2.55, 0.62, 42.3], [-7.56, 7.52, 42.29], [-3.72, 2.23, 42.1], [-8.74, 5.93, 42.1], [-6.38, 3.52, 42.1], [-1.39, 4.62, 42.09], [-9.6, 2.02, 41.86], [-4.59, 6.12, 41.87], [-5.5, 2.07, 41.85], [-0.49, 6.07, 41.84], [-8.72, 0.57, 41.61], [-3.69, 7.57, 41.61], [-1.36, 1.86, 41.6], [-6.37, 6.26, 41.61], [-2.53, 3.47, 41.41], [-7.54, 4.67, 41.41], [-8.92, 3.37, 40.9], [-3.92, 4.78, 40.9], [-5.71, 1.4, 40.25], [-0.66, 6.74, 40.25], [-7.47, 4.77, 39.6], [-2.44, 3.36, 39.6], [-3.83, 4.67, 39.09], [-8.84, 3.48, 39.09], [-5.0, 6.28, 38.89], [-10.02, 1.88, 38.89], [-7.66, 7.57, 38.89], [-2.67, 0.57, 38.88], [-0.86, 6.07, 38.65], [-5.87, 2.07, 38.66], [-6.78, 6.12, 38.64], [-1.77, 2.02, 38.64], [-10.0, 4.62, 38.4], [-4.97, 3.52, 38.41], [-2.64, 5.91, 38.4], [-7.65, 2.21, 38.4], [-3.81, 7.52, 38.2], [-8.82, 0.62, 38.21], [-0.17, 7.42, 37.7], [-5.2, 0.73, 37.69], [-6.99, 5.45, 37.05], [-1.94, 2.69, 37.04], [-8.75, 0.72, 36.39], [-3.72, 7.41, 36.39], [-5.11, 0.62, 35.89], [-0.1, 7.52, 35.88], [-6.28, 2.23, 35.69], [-1.27, 5.93, 35.69], [-8.94, 3.52, 35.68], [-3.95, 4.62, 35.68], [-2.14, 2.02, 35.45], [-7.15, 6.12, 35.45], [-8.06, 2.07, 35.43], [-3.05, 6.07, 35.43], [-1.26, 0.57, 35.2], [-6.25, 7.57, 35.2], [-3.92, 1.86, 35.19], [-8.93, 6.26, 35.19], [-5.09, 3.47, 34.99], [-0.08, 4.67, 35.0], [-1.46, 3.36, 34.49], [-6.47, 4.79, 34.49], [-8.26, 1.37, 33.84], [-3.25, 6.76, 33.84], [-10.02, 4.76, 33.19], [-5.01, 3.37, 33.19], [-6.39, 4.67, 32.68], [-1.37, 3.47, 32.68], [-7.58, 6.21, 32.39], [-2.57, 1.93, 32.39], [-0.3, 7.44, 32.1], [-5.31, 0.7, 32.1], [-3.41, 6.13, 32.22], [-8.42, 2.01, 32.23], [-9.34, 6.02, 32.15], [-4.32, 2.11, 32.15], [-2.5, 4.67, 32.01], [-7.51, 3.47, 32.01], [-5.2, 5.94, 31.97], [-0.18, 2.2, 31.99], [-6.37, 7.44, 31.58], [-1.36, 0.7, 31.58], [-2.89, 7.51, 31.24], [-7.9, 0.63, 31.24], [-9.5, 5.08, 30.62], [-4.49, 3.05, 30.61], [-1.51, 0.96, 29.8], [-6.52, 7.18, 29.81], [-7.71, 0.34, 29.41], [-2.69, 7.79, 29.41], [-5.24, 2.15, 29.34], [-0.23, 5.97, 29.35], [-4.23, 0.73, 29.17], [-9.25, 7.39, 29.18], [-6.97, 2.06, 29.33], [-1.96, 6.07, 29.34]], "relaxed_positions_A": [[-5.01, 8.1, 7.44], [-2.5, 2.19, 7.3], [-2.5, 5.9, 7.3], [-5.01, 4.04, 7.31], [-2.51, 8.09, 7.41], [-5.02, 2.69, 7.36], [-5.01, 5.39, 7.37], [-2.51, 8.1, 9.86], [-5.01, 2.27, 9.82], [-5.01, 5.83, 9.82], [-2.51, 4.05, 9.82], [-5.01, 8.1, 9.83], [-2.51, 2.71, 9.83], [-2.5, 5.39, 9.83], [-5.01, 0.0, 12.33], [-2.51, 2.25, 12.33], [-2.51, 5.85, 12.33], [-5.01, 4.05, 12.33], [-2.51, 0.0, 12.33], [-5.01, 2.7, 12.33], [-5.01, 5.4, 12.33], [-2.51, 0.0, 14.83], [-5.01, 2.25, 14.83], [-5.01, 5.85, 14.83], [-2.51, 4.05, 14.83], [-5.01, 0.0, 14.83], [-2.51, 2.7, 14.83], [-2.51, 5.4, 14.83], [-5.01, 0.0, 17.34], [-2.51, 2.25, 17.34], [-2.51, 5.85, 17.34], [-5.01, 4.05, 17.34], [-2.51, 0.0, 17.34], [-5.01, 2.7, 17.34], [-5.01, 5.4, 17.34], [-2.51, 0.0, 19.85], [-5.01, 2.25, 19.85], [-5.01, 5.85, 19.85], [-2.51, 4.05, 19.85], [-5.01, 0.0, 19.85], [-2.51, 2.7, 19.85], [-2.51, 5.4, 19.85], [-5.01, 0.0, 22.35], [-2.51, 2.25, 22.35], [-2.51, 5.85, 22.35], [-5.01, 4.05, 22.35], [-2.51, 0.0, 22.35], [-5.01, 2.7, 22.35], [-5.01, 5.4, 22.35], [-2.52, 0.03, 24.89], [-4.97, 2.25, 24.88], [-5.07, 5.85, 24.79], [-2.5, 4.01, 24.82], [-5.02, 0.01, 24.87], [-2.54, 2.67, 24.79], [-2.46, 5.36, 24.83], [-5.04, 7.95, 27.26], [-2.38, 2.06, 28.07], [-2.57, 5.7, 27.24], [-5.0, 4.2, 27.45], [-2.52, 7.92, 27.38], [-4.88, 2.85, 27.62], [-5.08, 5.48, 27.19], [-10.02, 8.1, 7.44], [-7.52, 2.19, 7.3], [-7.52, 5.9, 7.3], [-0.0, 4.04, 7.31], [-7.52, 8.09, 7.41], [-0.01, 2.69, 7.36], [-10.02, 5.39, 7.37], [-7.52, 8.1, 9.86], [-10.03, 2.27, 9.82], [-10.02, 5.83, 9.82], [-7.52, 4.05, 9.82], [-10.03, 8.1, 9.83], [-7.52, 2.71, 9.83], [-7.52, 5.39, 9.83], [0.0, 0.0, 12.33], [-7.52, 2.25, 12.33], [-7.52, 5.85, 12.33], [0.0, 4.05, 12.33], [-7.52, 0.0, 12.33], [0.0, 2.7, 12.33], [0.0, 5.4, 12.33], [-7.52, 0.0, 14.83], [0.0, 2.25, 14.83], [0.0, 5.85, 14.83], [-7.52, 4.05, 14.83], [0.0, 0.0, 14.83], [-7.52, 2.7, 14.83], [-7.52, 5.4, 14.83], [-10.03, 0.0, 17.34], [-7.52, 2.25, 17.34], [-7.52, 5.85, 17.34], [-10.03, 4.05, 17.34], [-7.52, 0.0, 17.34], [-10.03, 2.7, 17.34], [-10.03, 5.4, 17.34], [-7.52, 0.0, 19.85], [-10.03, 2.25, 19.85], [-10.03, 5.85, 19.85], [-7.52, 4.05, 19.85], [-10.03, 0.0, 19.85], [-7.52, 2.7, 19.85], [-7.52, 5.4, 19.85], [-10.03, 0.0, 22.35], [-7.52, 2.25, 22.35], [-7.52, 5.85, 22.35], [-10.03, 4.05, 22.35], [-7.52, 0.0, 22.35], [-10.03, 2.7, 22.35], [-10.03, 5.4, 22.35], [-7.53, 8.08, 24.89], [-0.05, 2.26, 24.79], [-9.98, 5.85, 24.88], [-7.51, 4.1, 24.82], [-0.0, 8.09, 24.87], [-7.47, 2.74, 24.83], [-7.55, 5.44, 24.79], [-0.02, 0.17, 27.26], [-7.59, 2.41, 27.23], [-7.4, 6.05, 28.07], [-10.02, 3.92, 27.45], [-7.53, 0.19, 27.38], [-0.07, 2.64, 27.19], [-9.89, 5.26, 27.63], [-1.14, 2.46, 48.69], [-6.15, 5.65, 48.7], [-3.93, 3.67, 48.69], [-8.94, 4.44, 48.69], [-2.57, 3.01, 47.91], [-7.58, 5.1, 47.9], [-0.1, 3.57, 47.81], [-5.11, 4.55, 47.81], [-6.62, 3.69, 47.16], [-1.6, 4.43, 47.17], [-3.09, 1.83, 46.71], [-8.1, 6.29, 46.71], [-4.66, 4.87, 46.12], [-9.68, 3.25, 46.12], [-1.4, 4.74, 45.42], [-6.42, 3.38, 45.41], [-2.42, 6.32, 45.26], [-7.44, 1.8, 45.26], [-5.07, 7.64, 45.34], [-0.06, 0.48, 45.34], [-8.31, 5.97, 45.01], [-3.3, 2.16, 45.01], [-4.2, 6.19, 45.07], [-9.22, 1.94, 45.06], [-7.36, 4.59, 44.57], [-2.35, 3.53, 44.57], [-0.08, 5.86, 44.8], [-5.09, 2.26, 44.79], [-1.24, 7.53, 44.6], [-6.26, 0.58, 44.6], [-7.63, 7.37, 44.13], [-2.62, 0.75, 44.13], [-4.44, 5.49, 43.49], [-9.45, 2.63, 43.48], [-6.19, 0.72, 42.8], [-1.16, 7.4, 42.81], [-2.55, 0.62, 42.3], [-7.56, 7.52, 42.29], [-3.72, 2.22, 42.1], [-8.74, 5.92, 42.1], [-6.38, 3.52, 42.1], [-1.39, 4.61, 42.09], [-9.6, 2.02, 41.86], [-4.59, 6.11, 41.86], [-5.5, 2.06, 41.85], [-0.49, 6.06, 41.84], [-8.72, 0.56, 41.61], [-3.69, 7.56, 41.61], [-1.36, 1.86, 41.6], [-6.37, 6.25, 41.61], [-2.53, 3.46, 41.41], [-7.54, 4.66, 41.41], [-8.92, 3.36, 40.9], [-3.92, 4.77, 40.9], [-5.71, 1.39, 40.25], [-0.66, 6.74, 40.25], [-7.47, 4.76, 39.6], [-2.44, 3.35, 39.6], [-3.83, 4.66, 39.09], [-8.84, 3.47, 39.09], [-5.0, 6.27, 38.89], [-10.02, 1.87, 38.89], [-7.66, 7.57, 38.89], [-2.67, 0.56, 38.88], [-0.86, 6.07, 38.65], [-5.87, 2.06, 38.66], [-6.78, 6.11, 38.64], [-1.77, 2.01, 38.64], [-10.0, 4.61, 38.4], [-4.97, 3.51, 38.41], [-2.64, 5.9, 38.4], [-7.65, 2.2, 38.4], [-3.81, 7.51, 38.2], [-8.82, 0.61, 38.21], [-0.17, 7.41, 37.7], [-5.2, 0.72, 37.69], [-6.99, 5.44, 37.05], [-1.94, 2.69, 37.04], [-8.75, 0.72, 36.39], [-3.72, 7.4, 36.39], [-5.11, 0.62, 35.89], [-0.1, 7.52, 35.88], [-6.28, 2.22, 35.69], [-1.27, 5.92, 35.69], [-8.94, 3.52, 35.68], [-3.95, 4.61, 35.68], [-2.14, 2.02, 35.45], [-7.15, 6.11, 35.45], [-8.06, 2.06, 35.43], [-3.05, 6.06, 35.43], [-1.26, 0.56, 35.19], [-6.25, 7.56, 35.2], [-3.92, 1.86, 35.19], [-8.93, 6.25, 35.19], [-5.09, 3.46, 34.99], [-0.08, 4.66, 35.0], [-1.46, 3.35, 34.49], [-6.47, 4.78, 34.49], [-8.26, 1.37, 33.84], [-3.25, 6.74, 33.84], [-10.02, 4.76, 33.2], [-5.01, 3.36, 33.19], [-6.38, 4.66, 32.68], [-1.36, 3.46, 32.68], [-7.58, 6.21, 32.41], [-2.56, 1.92, 32.41], [-0.3, 7.44, 32.15], [-5.31, 0.68, 32.15], [-3.4, 6.11, 32.21], [-8.41, 2.01, 32.22], [-9.34, 6.03, 32.17], [-4.32, 2.09, 32.16], [-2.49, 4.65, 32.0], [-7.5, 3.47, 32.0], [-5.19, 5.92, 31.98], [-0.17, 2.2, 31.99], [-6.37, 7.43, 31.59], [-1.36, 0.69, 31.59], [-2.88, 7.5, 31.25], [-7.89, 0.62, 31.24], [-9.5, 5.08, 30.63], [-4.48, 3.04, 30.63], [-1.51, 0.96, 29.82], [-6.52, 7.16, 29.82], [-7.69, 0.33, 29.41], [-2.68, 7.78, 29.41], [-5.22, 2.15, 29.34], [-0.21, 5.97, 29.35], [-4.24, 0.72, 29.2], [-9.25, 7.4, 29.2], [-6.95, 2.05, 29.34], [-1.94, 6.07, 29.35]], "largest_force_eV_per_A": 0.079}, "notes_on_the_results": {"warnings": ["In the slab of Al₂Ge₂O₇, the elements' potentials have shifted from the bulk's by amounts that differ by 0.33 eV, and their mean places its edges.", "Al₂Ge₂O₇'s bare levels, and so the dipole, are those of its partly filled plane, and may be far from a real surface's. So may the line-up, where the crystals hardly bond."]}, "run_times": ["structure search with the learned potential PET-MAD and D3 (258 atoms): 954 s on 16 vCPUs (AMD EPYC).", "r²SCAN+rVV10 potentials and edges of a bulk crystal in our DFT code, 2 runs (7 to 22 atoms): 4 to 6 s each on 16 vCPUs (AMD EPYC).", "HSE06 band edges of a bulk crystal in our DFT code (7 atoms): 16 s on 16 vCPUs (Intel Xeon).", "HSE06 band edges of a bulk crystal in our DFT code (22 atoms): 12 s on 60 vCPUs (AMD EPYC).", "r²SCAN+rVV10 relaxation of a slab in our DFT code, 3 runs (126 to 258 atoms): 85 to 646 s each on 16 vCPUs (AMD EPYC, Intel Xeon).", "r²SCAN+rVV10 single point of a slab in our DFT code, 3 runs (126 to 258 atoms): 59 to 681 s each on 16 vCPUs (AMD EPYC, Intel Xeon)."]}